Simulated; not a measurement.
{"series": "Thermal ALD on CoSi(100) with Si2H6", "what_changes": "the metal's precursor", "about": "These values are gathered from the members' own records, and the series may have further members that aren't given here. A pair of members is compared in the methods that have both. The methods disagree on it if two put it in opposite orders, each by more than any stated margin, and it's otherwise too close to tell if one is within that margin. Signs are counted likewise. A percentage is null where the mean size is within the margin. Agreement between methods doesn't show that they're right.", "quantities": [{"quantity": "the lowest temperature at which the precursor by itself goes on depositing its metal, or a carbide, nitride, oxide or phosphide of it, in K", "methods_and_checks": ["Our own mean-field simulations of thermal ALD on one face of the film, every 25 °C from 50 to 650 °C, with rate constants from plane-wave DFT: rev-vdW-DF2's structures and vibrations, and each functional's single points. Doses are 10 Pa of the precursor for 2 s and 100 Pa of each co-reactant for 10 s. optB88-vdW is close kin to rev-vdW-DF2, and RPBE has no dispersion, which can give a molecule a false barrier to landing. The model has only the film's own surface and buries free carbon only where a quantity says so, so it can miss the decomposition that ends a real window. It assumes that by-products never return, so that an uphill cycle can run, that a dose of Si or B limits itself, and that just one layer of a compound film can react in a cycle, and mixes freely. It also assumes that H and a co-reactant's own species don't crowd the precursor's, though in DFT's layers they do. Many windows rest on that, so a note gives rev-vdW-DF2's value with shared crowding where it differs. Each cycle has its own list of steps, whose choice can change a carbon-bearing precursor's growth hundreds of times, and decide whether there is any. A full layer can jam, since a step's products need their whole size in it, which can give a false lack of growth. Growth can be very sensitive to those sizes: making one residue 7% smaller cut one cycle's a hundredfold, and giving fragments that differ only in H their own sizes, in place of one, moved some onsets by over 200 K, in several functionals alike. Growth counts as the film's where it's near its composition, the precursor doesn't go on depositing with its residues, and no one foreign solid stays favoured, with over one atom a nm² of its foreign elements on the face, through all the doses (in unlimited growth, the precursor's) of the last cycle, or of most of the last ones where they swing. One usually is after some dose, so a real film may be impure. Growth doesn't count as self-limited where a longer dose of the precursor, or of a co-reactant with Al or Zn, was found to raise the deposit steeply, to several layers. All four functionals put every checked deposition from a halide, a carbonyl or RuO4 too far uphill, by about half of its enthalpy's mean size, so a lack of growth, or etching, may be false even where they agree. This model missed our pass mark against published processes (70% of each outcome right, and temperatures within 50 K, better than guessing their median and 75% in order). So did an earlier version, whose cases guided its changes. It ran at its own doses, on flat faces, and is fitted to no case, but wasn't built blind to any. Growth counted, self-limited or not, at any temperature that the paper tried, unless one foreign solid stayed favoured. The figures are rev-vdW-DF2's. Its new cases are too few for a pass. Of 6 processes that grew the metal, it grew it in 3, but all of those are just old cases with one more dose. In 6 that grew an oxide or a nitride, it grew no metal, but nothing else either. For 7 precursors, its temperatures of decomposition were a mean 219 K from the published ones (42% of the absolute temperature; +162 K with its sign), or 120 K (23%; +40 K) if their carbon can become graphite, against 85 K for guessing their median. Many of the published ones are only upper bounds, and one is disputed. On the old cases, which are no test of the changes, it grew the metal in 19 of the 24 that did (RPBE in 4, and rev-vdW-DF2 in 2 if every adsorbate crowds every other), and wrongly in 3 of the 11 that didn't. It was off by 78 K (16%; +58 K) in 18 lowest reported temperatures of growth, against 47 K for guessing, and by 267 K (50%; +255 K) in 8 of decomposition, or 126 K (24%; +37 K) with graphite, against 86 K. Temperatures outside 50 to 650 °C count as those ends, and without graphite 9 of the 15 precursors didn't decompose below 650 °C. Most of the processes that grew the metal burn the ligands of Ru, Rh or Ir, and none confirms the model's growth from a chloride, or of a silicide or an aluminide. The model also missed our pass mark on published processes for Co, Cu, Ni, Pt, W and four nitrides, with no silicide or aluminide among them. They were listed beforehand, but the model was then changed after runs on closely related cycles, and a few weren't calculated. In rev-vdW-DF2 it grew the metal in 13 of 15 that did (7 if every adsorbate crowds every other, and 4 in RPBE), though two of those were only a Cu precursor's own decomposition. The count stayed at 13 until more of nitrogen's steps were added, which made it 14, but that came after these results had been seen, so the gain is no test. It grew the metal in just 2 of 12 more that had been set aside as poorer tests. It grew a conducting nitride in 2 of 10 that did, and only from 450 °C. Of 28 that gave an oxide, another nitride or nothing, it wrongly grew the conductor in 11 (4 with that crowding), and nothing in 14. With O₂ or O₃ as the only co-reactant, all 12 processes of Co, Cu, Ni and W really gave oxides, but it gave the metal in 7. It was off by a mean 122 K (23% of the absolute temperature; +89 K with its sign) in 11 lowest reported temperatures of growth, most of all on the nitrides, against 79 K for guessing their median. In 11 temperatures of decomposition, many only bounds and none on Cu or Ni, it was off by 264 K (51%; +264 K), or 135 K (26%; +84 K) with graphite, against 66 K. Those figures count as 650 °C the 2 that didn't grow below that, and the 7 that didn't decompose (1 with graphite)."], "members": [{"member": "Co(CH2CHCH2)(CO)3", "note": "Any metal from the precursor by itself grows at this compound face's rates, though it would soon cover the face, so such growth may be false. The precursor's carbon has no sink in the model's main runs, so any that stays shuts the face, and limits the growth by assumption. A lack of deposition by the precursor alone, or a window's upper end, is therefore no sign that it's stable. In the other limit, if its carbon can also become graphite with no barrier, which may be too easy, the precursor alone first goes on depositing at 200 °C in rev-vdW-DF2. Only bare C atoms and chains become graphite, so any other fragments can jam the face, and delay that by over 100 K.", "rev-vdW-DF2": 548.0, "optB88-vdW": 473.0, "RPBE": 548.0}, {"member": "Co(CO)3(NO)", "note": "Any metal from the precursor by itself grows at this compound face's rates, though it would soon cover the face, so such growth may be false. The precursor's carbon has no sink in the model's main runs, so any that stays shuts the face, and limits the growth by assumption. A lack of deposition by the precursor alone, or a window's upper end, is therefore no sign that it's stable. In the other limit, if its carbon can also become graphite with no barrier, which may be too easy, the precursor alone first goes on depositing at 200 °C in rev-vdW-DF2. Only bare C atoms and chains become graphite, so any other fragments can jam the face, and delay that by over 100 K. Near or below the simulated amounts of O*, DFT's layers rebuild the face or react, so their saturation is unsure, and a real face may go on reacting.", "rev-vdW-DF2": 473.0, "RPBE": 598.0}, {"member": "Co(Me-amd)2", "note": "Perhaps lower in rev-vdW-DF2, optB88-vdW and RPBE. With shared crowding, 348 K. Any metal from the precursor by itself grows at this compound face's rates, though it would soon cover the face, so such growth may be false. As the precursor lands, a ligand already lets go of much of its hold on the metal, so its binding includes that, and its first barriers aren't those of the whole molecule. Whether a search finds such a form is partly chance, and can make similar precursors' binding differ by over 2 eV. The precursor's carbon has no sink in the model's main runs, so any that stays shuts the face, and limits the growth by assumption. A lack of deposition by the precursor alone, or a window's upper end, is therefore no sign that it's stable. In the other limit, if its carbon can also become graphite with no barrier, which may be too easy, the precursor alone first goes on depositing at 50 °C in rev-vdW-DF2. Only bare C atoms and chains become graphite, so any other fragments can jam the face, and delay that by over 100 K. Each functional takes free Co(Me-amd)2 at its own lowest spin, with 1 unpaired electron in rev-vdW-DF2, but 3 in r²SCAN+rVV10. On the face they all began from rev-vdW-DF2's spin, so one that favours another may bind it too weakly, by up to several tenths of an eV.", "rev-vdW-DF2": 323.0, "optB88-vdW": 323.0, "RPBE": 323.0}, {"member": "Co(acac)2", "note": "No temperature can be given in r²SCAN+rVV10, optB88-vdW and RPBE. With shared crowding, 648 K. Any metal from the precursor by itself grows at this compound face's rates, though it would soon cover the face, so such growth may be false. The precursor's carbon has no sink in the model's main runs, so any that stays shuts the face, and limits the growth by assumption. A lack of deposition by the precursor alone, or a window's upper end, is therefore no sign that it's stable. In the other limit, if its carbon can also become graphite with no barrier, which may be too easy, the precursor alone still stops up to 650 °C in rev-vdW-DF2. Other residues, or fragments that don't reach bare C, can still shut the face, so that is no sign of stability either. Each functional takes free Co(acac)2 at its own lowest spin, with 1 unpaired electron in rev-vdW-DF2, but 3 in r²SCAN+rVV10. On the face they all began from rev-vdW-DF2's spin, so one that favours another may bind it too weakly, by up to several tenths of an eV.", "rev-vdW-DF2": 773.0}, {"member": "Co(acac)3", "note": "No temperature can be given in rev-vdW-DF2, r²SCAN+rVV10, optB88-vdW and RPBE. The precursor's carbon has no sink in the model's main runs, so any that stays shuts the face, and limits the growth by assumption. A lack of deposition by the precursor alone, or a window's upper end, is therefore no sign that it's stable. In the other limit, if its carbon can also become graphite with no barrier, which may be too easy, the precursor alone first goes on depositing at 325 °C in rev-vdW-DF2. Only bare C atoms and chains become graphite, so any other fragments can jam the face, and delay that by over 100 K."}, {"member": "Co(iPr-amd)2", "note": "No temperature can be given in r²SCAN+rVV10 and RPBE. Any metal from the precursor by itself grows at this compound face's rates, though it would soon cover the face, so such growth may be false. As the precursor lands, a ligand already lets go of much of its hold on the metal, so its binding includes that, and its first barriers aren't those of the whole molecule. Whether a search finds such a form is partly chance, and can make similar precursors' binding differ by over 2 eV. The precursor's carbon has no sink in the model's main runs, so any that stays shuts the face, and limits the growth by assumption. A lack of deposition by the precursor alone, or a window's upper end, is therefore no sign that it's stable. In the other limit, if its carbon can also become graphite with no barrier, which may be too easy, the precursor alone first goes on depositing at 100 °C in rev-vdW-DF2. Only bare C atoms and chains become graphite, so any other fragments can jam the face, and delay that by over 100 K. Each functional takes free Co(iPr-amd)2 at its own lowest spin, with 1 unpaired electron in rev-vdW-DF2, but 3 in r²SCAN+rVV10 and 3 in RPBE. On the face they all began from rev-vdW-DF2's spin, so one that favours another may bind it too weakly, by up to several tenths of an eV.", "rev-vdW-DF2": 373.0, "optB88-vdW": 598.0}, {"member": "Co(iPr-dad)2", "note": "No temperature can be given in rev-vdW-DF2, r²SCAN+rVV10, optB88-vdW and RPBE. With shared crowding, 898 K. At 525 to 550 °C in optB88-vdW the deposit rises in step with the precursor's dose, though the precursor alone deposits almost nothing. That run has only the shared steps, and may crowd the precursor's own O, N or Si differently, so either result may be false. The precursor's carbon has no sink in the model's main runs, so any that stays shuts the face, and limits the growth by assumption. A lack of deposition by the precursor alone, or a window's upper end, is therefore no sign that it's stable. In the other limit, if its carbon can also become graphite with no barrier, which may be too easy, the precursor alone first goes on depositing at 275 °C in rev-vdW-DF2. Only bare C atoms and chains become graphite, so any other fragments can jam the face, and delay that by over 100 K."}, {"member": "Co(tmeda)Cl2", "note": "No temperature can be given in r²SCAN+rVV10 and RPBE. Any metal from the precursor by itself grows at this compound face's rates, though it would soon cover the face, so such growth may be false. As the precursor lands, a ligand already lets go of much of its hold on the metal, so its binding includes that, and its first barriers aren't those of the whole molecule. Whether a search finds such a form is partly chance, and can make similar precursors' binding differ by over 2 eV. The precursor's carbon has no sink in the model's main runs, so any that stays shuts the face, and limits the growth by assumption. A lack of deposition by the precursor alone, or a window's upper end, is therefore no sign that it's stable. In the other limit, if its carbon can also become graphite with no barrier, which may be too easy, the precursor alone first goes on depositing at 525 °C in rev-vdW-DF2. Only bare C atoms and chains become graphite, so any other fragments can jam the face, and delay that by over 100 K.", "rev-vdW-DF2": 798.0, "optB88-vdW": 823.0}, {"member": "Co2(CO)8", "note": "Perhaps lower in RPBE. Any metal from the precursor by itself grows at this compound face's rates, though it would soon cover the face, so such growth may be false. The precursor's carbon has no sink in the model's main runs, so any that stays shuts the face, and limits the growth by assumption. A lack of deposition by the precursor alone, or a window's upper end, is therefore no sign that it's stable. In the other limit, if its carbon can also become graphite with no barrier, which may be too easy, the precursor alone first goes on depositing at 125 °C in rev-vdW-DF2. Only bare C atoms and chains become graphite, so any other fragments can jam the face, and delay that by over 100 K.", "rev-vdW-DF2": 398.0, "optB88-vdW": 398.0, "RPBE": 323.0}, {"member": "CoCl2", "note": "None up to 923 K in r²SCAN+rVV10 and RPBE. For this halide the functionals may err downhill. rev-vdW-DF2's enthalpy of 1/2 [CoCl2]2(g) → Co(s) + Cl2(g) at 25 °C is 0.99 eV, 40% under ωB97M-V's 1.66 (which uses the metal's measured sublimation), and optB88-vdW's is near it. So their growth, above all by the precursor alone, may be false or begin too cold. Any metal from the precursor by itself grows at this compound face's rates, though it would soon cover the face, so such growth may be false. In rev-vdW-DF2 CoCl2's dose is over 10,000 times its vapour pressure at 50 to 225 °C, so it would probably just condense there. The model doesn't let it, so any growth there may be false.", "optB88-vdW": 648.0}, {"member": "CoCp(CO)2", "note": "No temperature can be given in r²SCAN+rVV10 and RPBE. With shared crowding, 748 K. Any metal from the precursor by itself grows at this compound face's rates, though it would soon cover the face, so such growth may be false. The precursor's carbon has no sink in the model's main runs, so any that stays shuts the face, and limits the growth by assumption. A lack of deposition by the precursor alone, or a window's upper end, is therefore no sign that it's stable. In the other limit, if its carbon can also become graphite with no barrier, which may be too easy, the precursor alone first goes on depositing at 425 °C in rev-vdW-DF2. Only bare C atoms and chains become graphite, so any other fragments can jam the face, and delay that by over 100 K.", "rev-vdW-DF2": 848.0, "optB88-vdW": 748.0}, {"member": "CoCp2", "note": "No temperature can be given in rev-vdW-DF2, r²SCAN+rVV10 and RPBE. With shared crowding, 723 K. Any metal from the precursor by itself grows at this compound face's rates, though it would soon cover the face, so such growth may be false. The precursor's carbon has no sink in the model's main runs, so any that stays shuts the face, and limits the growth by assumption. A lack of deposition by the precursor alone, or a window's upper end, is therefore no sign that it's stable. In the other limit, if its carbon can also become graphite with no barrier, which may be too easy, the precursor alone first goes on depositing at 400 °C in rev-vdW-DF2. Only bare C atoms and chains become graphite, so any other fragments can jam the face, and delay that by over 100 K.", "optB88-vdW": 798.0}, {"member": "CoH(PF3)4", "note": "None up to 923 K in RPBE. With shared crowding, 873 K. Any metal from the precursor by itself grows at this compound face's rates, though it would soon cover the face, so such growth may be false.", "rev-vdW-DF2": 823.0, "optB88-vdW": 748.0}]}, {"quantity": "the lowest temperature at which one dose of the precursor by itself leaves a C atom a nm² in broken ligands, in K", "methods_and_checks": ["Our own mean-field simulations of thermal ALD on one face of the film, every 25 °C from 50 to 650 °C, with rate constants from plane-wave DFT: rev-vdW-DF2's structures and vibrations, and each functional's single points. Doses are 10 Pa of the precursor for 2 s and 100 Pa of each co-reactant for 10 s. optB88-vdW is close kin to rev-vdW-DF2, and RPBE has no dispersion, which can give a molecule a false barrier to landing. The model has only the film's own surface and buries free carbon only where a quantity says so, so it can miss the decomposition that ends a real window. It assumes that by-products never return, so that an uphill cycle can run, that a dose of Si or B limits itself, and that just one layer of a compound film can react in a cycle, and mixes freely. It also assumes that H and a co-reactant's own species don't crowd the precursor's, though in DFT's layers they do. Many windows rest on that, so a note gives rev-vdW-DF2's value with shared crowding where it differs. Each cycle has its own list of steps, whose choice can change a carbon-bearing precursor's growth hundreds of times, and decide whether there is any. A full layer can jam, since a step's products need their whole size in it, which can give a false lack of growth. Growth can be very sensitive to those sizes: making one residue 7% smaller cut one cycle's a hundredfold, and giving fragments that differ only in H their own sizes, in place of one, moved some onsets by over 200 K, in several functionals alike. Growth counts as the film's where it's near its composition, the precursor doesn't go on depositing with its residues, and no one foreign solid stays favoured, with over one atom a nm² of its foreign elements on the face, through all the doses (in unlimited growth, the precursor's) of the last cycle, or of most of the last ones where they swing. One usually is after some dose, so a real film may be impure. Growth doesn't count as self-limited where a longer dose of the precursor, or of a co-reactant with Al or Zn, was found to raise the deposit steeply, to several layers. All four functionals put every checked deposition from a halide, a carbonyl or RuO4 too far uphill, by about half of its enthalpy's mean size, so a lack of growth, or etching, may be false even where they agree. This model missed our pass mark against published processes (70% of each outcome right, and temperatures within 50 K, better than guessing their median and 75% in order). So did an earlier version, whose cases guided its changes. It ran at its own doses, on flat faces, and is fitted to no case, but wasn't built blind to any. Growth counted, self-limited or not, at any temperature that the paper tried, unless one foreign solid stayed favoured. The figures are rev-vdW-DF2's. Its new cases are too few for a pass. Of 6 processes that grew the metal, it grew it in 3, but all of those are just old cases with one more dose. In 6 that grew an oxide or a nitride, it grew no metal, but nothing else either. For 7 precursors, its temperatures of decomposition were a mean 219 K from the published ones (42% of the absolute temperature; +162 K with its sign), or 120 K (23%; +40 K) if their carbon can become graphite, against 85 K for guessing their median. Many of the published ones are only upper bounds, and one is disputed. On the old cases, which are no test of the changes, it grew the metal in 19 of the 24 that did (RPBE in 4, and rev-vdW-DF2 in 2 if every adsorbate crowds every other), and wrongly in 3 of the 11 that didn't. It was off by 78 K (16%; +58 K) in 18 lowest reported temperatures of growth, against 47 K for guessing, and by 267 K (50%; +255 K) in 8 of decomposition, or 126 K (24%; +37 K) with graphite, against 86 K. Temperatures outside 50 to 650 °C count as those ends, and without graphite 9 of the 15 precursors didn't decompose below 650 °C. Most of the processes that grew the metal burn the ligands of Ru, Rh or Ir, and none confirms the model's growth from a chloride, or of a silicide or an aluminide. The model also missed our pass mark on published processes for Co, Cu, Ni, Pt, W and four nitrides, with no silicide or aluminide among them. They were listed beforehand, but the model was then changed after runs on closely related cycles, and a few weren't calculated. In rev-vdW-DF2 it grew the metal in 13 of 15 that did (7 if every adsorbate crowds every other, and 4 in RPBE), though two of those were only a Cu precursor's own decomposition. The count stayed at 13 until more of nitrogen's steps were added, which made it 14, but that came after these results had been seen, so the gain is no test. It grew the metal in just 2 of 12 more that had been set aside as poorer tests. It grew a conducting nitride in 2 of 10 that did, and only from 450 °C. Of 28 that gave an oxide, another nitride or nothing, it wrongly grew the conductor in 11 (4 with that crowding), and nothing in 14. With O₂ or O₃ as the only co-reactant, all 12 processes of Co, Cu, Ni and W really gave oxides, but it gave the metal in 7. It was off by a mean 122 K (23% of the absolute temperature; +89 K with its sign) in 11 lowest reported temperatures of growth, most of all on the nitrides, against 79 K for guessing their median. In 11 temperatures of decomposition, many only bounds and none on Cu or Ni, it was off by 264 K (51%; +264 K), or 135 K (26%; +84 K) with graphite, against 66 K. Those figures count as 650 °C the 2 that didn't grow below that, and the 7 that didn't decompose (1 with graphite)."], "members": [{"member": "Co(CH2CHCH2)(CO)3", "note": "Any metal from the precursor by itself grows at this compound face's rates, though it would soon cover the face, so such growth may be false. The precursor's carbon has no sink in the model's main runs, so any that stays shuts the face, and limits the growth by assumption. A lack of deposition by the precursor alone, or a window's upper end, is therefore no sign that it's stable. In the other limit, if its carbon can also become graphite with no barrier, which may be too easy, the precursor alone first goes on depositing at 200 °C in rev-vdW-DF2. Only bare C atoms and chains become graphite, so any other fragments can jam the face, and delay that by over 100 K.", "rev-vdW-DF2": 398.0, "r²SCAN+rVV10": 423.0, "optB88-vdW": 398.0, "RPBE": 398.0}, {"member": "Co(CO)3(NO)", "note": "None up to 923 K in rev-vdW-DF2, r²SCAN+rVV10, optB88-vdW and RPBE. Any metal from the precursor by itself grows at this compound face's rates, though it would soon cover the face, so such growth may be false. The precursor's carbon has no sink in the model's main runs, so any that stays shuts the face, and limits the growth by assumption. A lack of deposition by the precursor alone, or a window's upper end, is therefore no sign that it's stable. In the other limit, if its carbon can also become graphite with no barrier, which may be too easy, the precursor alone first goes on depositing at 200 °C in rev-vdW-DF2. Only bare C atoms and chains become graphite, so any other fragments can jam the face, and delay that by over 100 K. Near or below the simulated amounts of O*, DFT's layers rebuild the face or react, so their saturation is unsure, and a real face may go on reacting."}, {"member": "Co(Me-amd)2", "note": "Perhaps lower in rev-vdW-DF2, r²SCAN+rVV10 and optB88-vdW. Any metal from the precursor by itself grows at this compound face's rates, though it would soon cover the face, so such growth may be false. As the precursor lands, a ligand already lets go of much of its hold on the metal, so its binding includes that, and its first barriers aren't those of the whole molecule. Whether a search finds such a form is partly chance, and can make similar precursors' binding differ by over 2 eV. The precursor's carbon has no sink in the model's main runs, so any that stays shuts the face, and limits the growth by assumption. A lack of deposition by the precursor alone, or a window's upper end, is therefore no sign that it's stable. In the other limit, if its carbon can also become graphite with no barrier, which may be too easy, the precursor alone first goes on depositing at 50 °C in rev-vdW-DF2. Only bare C atoms and chains become graphite, so any other fragments can jam the face, and delay that by over 100 K. Each functional takes free Co(Me-amd)2 at its own lowest spin, with 1 unpaired electron in rev-vdW-DF2, but 3 in r²SCAN+rVV10. On the face they all began from rev-vdW-DF2's spin, so one that favours another may bind it too weakly, by up to several tenths of an eV.", "rev-vdW-DF2": 323.0, "r²SCAN+rVV10": 323.0, "optB88-vdW": 323.0, "RPBE": 348.0}, {"member": "Co(acac)2", "note": "None up to 923 K in RPBE. Perhaps lower in rev-vdW-DF2, r²SCAN+rVV10 and optB88-vdW. Any metal from the precursor by itself grows at this compound face's rates, though it would soon cover the face, so such growth may be false. The precursor's carbon has no sink in the model's main runs, so any that stays shuts the face, and limits the growth by assumption. A lack of deposition by the precursor alone, or a window's upper end, is therefore no sign that it's stable. In the other limit, if its carbon can also become graphite with no barrier, which may be too easy, the precursor alone still stops up to 650 °C in rev-vdW-DF2. Other residues, or fragments that don't reach bare C, can still shut the face, so that is no sign of stability either. Each functional takes free Co(acac)2 at its own lowest spin, with 1 unpaired electron in rev-vdW-DF2, but 3 in r²SCAN+rVV10. On the face they all began from rev-vdW-DF2's spin, so one that favours another may bind it too weakly, by up to several tenths of an eV.", "rev-vdW-DF2": 323.0, "r²SCAN+rVV10": 323.0, "optB88-vdW": 323.0}, {"member": "Co(acac)3", "note": "None up to 923 K in RPBE. Perhaps lower in rev-vdW-DF2, r²SCAN+rVV10 and optB88-vdW. The precursor's carbon has no sink in the model's main runs, so any that stays shuts the face, and limits the growth by assumption. A lack of deposition by the precursor alone, or a window's upper end, is therefore no sign that it's stable. In the other limit, if its carbon can also become graphite with no barrier, which may be too easy, the precursor alone first goes on depositing at 325 °C in rev-vdW-DF2. Only bare C atoms and chains become graphite, so any other fragments can jam the face, and delay that by over 100 K.", "rev-vdW-DF2": 323.0, "r²SCAN+rVV10": 323.0, "optB88-vdW": 323.0}, {"member": "Co(iPr-amd)2", "note": "None up to 923 K in RPBE. Perhaps lower in rev-vdW-DF2, r²SCAN+rVV10 and optB88-vdW. Any metal from the precursor by itself grows at this compound face's rates, though it would soon cover the face, so such growth may be false. As the precursor lands, a ligand already lets go of much of its hold on the metal, so its binding includes that, and its first barriers aren't those of the whole molecule. Whether a search finds such a form is partly chance, and can make similar precursors' binding differ by over 2 eV. The precursor's carbon has no sink in the model's main runs, so any that stays shuts the face, and limits the growth by assumption. A lack of deposition by the precursor alone, or a window's upper end, is therefore no sign that it's stable. In the other limit, if its carbon can also become graphite with no barrier, which may be too easy, the precursor alone first goes on depositing at 100 °C in rev-vdW-DF2. Only bare C atoms and chains become graphite, so any other fragments can jam the face, and delay that by over 100 K. Each functional takes free Co(iPr-amd)2 at its own lowest spin, with 1 unpaired electron in rev-vdW-DF2, but 3 in r²SCAN+rVV10 and 3 in RPBE. On the face they all began from rev-vdW-DF2's spin, so one that favours another may bind it too weakly, by up to several tenths of an eV.", "rev-vdW-DF2": 323.0, "r²SCAN+rVV10": 323.0, "optB88-vdW": 323.0}, {"member": "Co(iPr-dad)2", "note": "None up to 923 K in RPBE. Perhaps lower in rev-vdW-DF2, r²SCAN+rVV10 and optB88-vdW. At 525 to 550 °C in optB88-vdW the deposit rises in step with the precursor's dose, though the precursor alone deposits almost nothing. That run has only the shared steps, and may crowd the precursor's own O, N or Si differently, so either result may be false. The precursor's carbon has no sink in the model's main runs, so any that stays shuts the face, and limits the growth by assumption. A lack of deposition by the precursor alone, or a window's upper end, is therefore no sign that it's stable. In the other limit, if its carbon can also become graphite with no barrier, which may be too easy, the precursor alone first goes on depositing at 275 °C in rev-vdW-DF2. Only bare C atoms and chains become graphite, so any other fragments can jam the face, and delay that by over 100 K.", "rev-vdW-DF2": 323.0, "r²SCAN+rVV10": 323.0, "optB88-vdW": 323.0}, {"member": "Co(tmeda)Cl2", "note": "None up to 923 K in RPBE. Any metal from the precursor by itself grows at this compound face's rates, though it would soon cover the face, so such growth may be false. As the precursor lands, a ligand already lets go of much of its hold on the metal, so its binding includes that, and its first barriers aren't those of the whole molecule. Whether a search finds such a form is partly chance, and can make similar precursors' binding differ by over 2 eV. The precursor's carbon has no sink in the model's main runs, so any that stays shuts the face, and limits the growth by assumption. A lack of deposition by the precursor alone, or a window's upper end, is therefore no sign that it's stable. In the other limit, if its carbon can also become graphite with no barrier, which may be too easy, the precursor alone first goes on depositing at 525 °C in rev-vdW-DF2. Only bare C atoms and chains become graphite, so any other fragments can jam the face, and delay that by over 100 K.", "rev-vdW-DF2": 423.0, "optB88-vdW": 473.0}, {"member": "Co2(CO)8", "note": "None up to 923 K in rev-vdW-DF2, r²SCAN+rVV10, optB88-vdW and RPBE. Any metal from the precursor by itself grows at this compound face's rates, though it would soon cover the face, so such growth may be false. The precursor's carbon has no sink in the model's main runs, so any that stays shuts the face, and limits the growth by assumption. A lack of deposition by the precursor alone, or a window's upper end, is therefore no sign that it's stable. In the other limit, if its carbon can also become graphite with no barrier, which may be too easy, the precursor alone first goes on depositing at 125 °C in rev-vdW-DF2. Only bare C atoms and chains become graphite, so any other fragments can jam the face, and delay that by over 100 K."}, {"member": "CoCp(CO)2", "note": "Perhaps lower in rev-vdW-DF2, r²SCAN+rVV10, optB88-vdW and RPBE. Any metal from the precursor by itself grows at this compound face's rates, though it would soon cover the face, so such growth may be false. The precursor's carbon has no sink in the model's main runs, so any that stays shuts the face, and limits the growth by assumption. A lack of deposition by the precursor alone, or a window's upper end, is therefore no sign that it's stable. In the other limit, if its carbon can also become graphite with no barrier, which may be too easy, the precursor alone first goes on depositing at 425 °C in rev-vdW-DF2. Only bare C atoms and chains become graphite, so any other fragments can jam the face, and delay that by over 100 K.", "rev-vdW-DF2": 323.0, "r²SCAN+rVV10": 323.0, "optB88-vdW": 323.0, "RPBE": 323.0}, {"member": "CoCp2", "note": "Perhaps lower in rev-vdW-DF2, r²SCAN+rVV10 and optB88-vdW. Any metal from the precursor by itself grows at this compound face's rates, though it would soon cover the face, so such growth may be false. The precursor's carbon has no sink in the model's main runs, so any that stays shuts the face, and limits the growth by assumption. A lack of deposition by the precursor alone, or a window's upper end, is therefore no sign that it's stable. In the other limit, if its carbon can also become graphite with no barrier, which may be too easy, the precursor alone first goes on depositing at 400 °C in rev-vdW-DF2. Only bare C atoms and chains become graphite, so any other fragments can jam the face, and delay that by over 100 K.", "rev-vdW-DF2": 323.0, "r²SCAN+rVV10": 323.0, "optB88-vdW": 323.0, "RPBE": 848.0}]}, {"quantity": "the lowest temperature at which the precursor by itself goes on depositing if its carbon can also become graphite with no barrier, in K", "methods_and_checks": ["Our own mean-field simulations of thermal ALD on one face of the film, every 25 °C from 50 to 650 °C, with rate constants from plane-wave DFT: rev-vdW-DF2's structures and vibrations, and each functional's single points. Doses are 10 Pa of the precursor for 2 s and 100 Pa of each co-reactant for 10 s. optB88-vdW is close kin to rev-vdW-DF2, and RPBE has no dispersion, which can give a molecule a false barrier to landing. The model has only the film's own surface and buries free carbon only where a quantity says so, so it can miss the decomposition that ends a real window. It assumes that by-products never return, so that an uphill cycle can run, that a dose of Si or B limits itself, and that just one layer of a compound film can react in a cycle, and mixes freely. It also assumes that H and a co-reactant's own species don't crowd the precursor's, though in DFT's layers they do. Many windows rest on that, so a note gives rev-vdW-DF2's value with shared crowding where it differs. Each cycle has its own list of steps, whose choice can change a carbon-bearing precursor's growth hundreds of times, and decide whether there is any. A full layer can jam, since a step's products need their whole size in it, which can give a false lack of growth. Growth can be very sensitive to those sizes: making one residue 7% smaller cut one cycle's a hundredfold, and giving fragments that differ only in H their own sizes, in place of one, moved some onsets by over 200 K, in several functionals alike. Growth counts as the film's where it's near its composition, the precursor doesn't go on depositing with its residues, and no one foreign solid stays favoured, with over one atom a nm² of its foreign elements on the face, through all the doses (in unlimited growth, the precursor's) of the last cycle, or of most of the last ones where they swing. One usually is after some dose, so a real film may be impure. Growth doesn't count as self-limited where a longer dose of the precursor, or of a co-reactant with Al or Zn, was found to raise the deposit steeply, to several layers. All four functionals put every checked deposition from a halide, a carbonyl or RuO4 too far uphill, by about half of its enthalpy's mean size, so a lack of growth, or etching, may be false even where they agree. This model missed our pass mark against published processes (70% of each outcome right, and temperatures within 50 K, better than guessing their median and 75% in order). So did an earlier version, whose cases guided its changes. It ran at its own doses, on flat faces, and is fitted to no case, but wasn't built blind to any. Growth counted, self-limited or not, at any temperature that the paper tried, unless one foreign solid stayed favoured. The figures are rev-vdW-DF2's. Its new cases are too few for a pass. Of 6 processes that grew the metal, it grew it in 3, but all of those are just old cases with one more dose. In 6 that grew an oxide or a nitride, it grew no metal, but nothing else either. For 7 precursors, its temperatures of decomposition were a mean 219 K from the published ones (42% of the absolute temperature; +162 K with its sign), or 120 K (23%; +40 K) if their carbon can become graphite, against 85 K for guessing their median. Many of the published ones are only upper bounds, and one is disputed. On the old cases, which are no test of the changes, it grew the metal in 19 of the 24 that did (RPBE in 4, and rev-vdW-DF2 in 2 if every adsorbate crowds every other), and wrongly in 3 of the 11 that didn't. It was off by 78 K (16%; +58 K) in 18 lowest reported temperatures of growth, against 47 K for guessing, and by 267 K (50%; +255 K) in 8 of decomposition, or 126 K (24%; +37 K) with graphite, against 86 K. Temperatures outside 50 to 650 °C count as those ends, and without graphite 9 of the 15 precursors didn't decompose below 650 °C. Most of the processes that grew the metal burn the ligands of Ru, Rh or Ir, and none confirms the model's growth from a chloride, or of a silicide or an aluminide. The model also missed our pass mark on published processes for Co, Cu, Ni, Pt, W and four nitrides, with no silicide or aluminide among them. They were listed beforehand, but the model was then changed after runs on closely related cycles, and a few weren't calculated. In rev-vdW-DF2 it grew the metal in 13 of 15 that did (7 if every adsorbate crowds every other, and 4 in RPBE), though two of those were only a Cu precursor's own decomposition. The count stayed at 13 until more of nitrogen's steps were added, which made it 14, but that came after these results had been seen, so the gain is no test. It grew the metal in just 2 of 12 more that had been set aside as poorer tests. It grew a conducting nitride in 2 of 10 that did, and only from 450 °C. Of 28 that gave an oxide, another nitride or nothing, it wrongly grew the conductor in 11 (4 with that crowding), and nothing in 14. With O₂ or O₃ as the only co-reactant, all 12 processes of Co, Cu, Ni and W really gave oxides, but it gave the metal in 7. It was off by a mean 122 K (23% of the absolute temperature; +89 K with its sign) in 11 lowest reported temperatures of growth, most of all on the nitrides, against 79 K for guessing their median. In 11 temperatures of decomposition, many only bounds and none on Cu or Ni, it was off by 264 K (51%; +264 K), or 135 K (26%; +84 K) with graphite, against 66 K. Those figures count as 650 °C the 2 that didn't grow below that, and the 7 that didn't decompose (1 with graphite)."], "members": [{"member": "Co(CH2CHCH2)(CO)3", "note": "Any metal from the precursor by itself grows at this compound face's rates, though it would soon cover the face, so such growth may be false. The precursor's carbon has no sink in the model's main runs, so any that stays shuts the face, and limits the growth by assumption. A lack of deposition by the precursor alone, or a window's upper end, is therefore no sign that it's stable. In the other limit, if its carbon can also become graphite with no barrier, which may be too easy, the precursor alone first goes on depositing at 200 °C in rev-vdW-DF2. Only bare C atoms and chains become graphite, so any other fragments can jam the face, and delay that by over 100 K.", "rev-vdW-DF2": 473.0, "optB88-vdW": 473.0, "RPBE": 523.0}, {"member": "Co(CO)3(NO)", "note": "Any metal from the precursor by itself grows at this compound face's rates, though it would soon cover the face, so such growth may be false. The precursor's carbon has no sink in the model's main runs, so any that stays shuts the face, and limits the growth by assumption. A lack of deposition by the precursor alone, or a window's upper end, is therefore no sign that it's stable. In the other limit, if its carbon can also become graphite with no barrier, which may be too easy, the precursor alone first goes on depositing at 200 °C in rev-vdW-DF2. Only bare C atoms and chains become graphite, so any other fragments can jam the face, and delay that by over 100 K. Near or below the simulated amounts of O*, DFT's layers rebuild the face or react, so their saturation is unsure, and a real face may go on reacting.", "rev-vdW-DF2": 473.0, "r²SCAN+rVV10": 473.0, "RPBE": 598.0}, {"member": "Co(Me-amd)2", "note": "Perhaps lower in rev-vdW-DF2, optB88-vdW and RPBE. With shared crowding, 348 K. Any metal from the precursor by itself grows at this compound face's rates, though it would soon cover the face, so such growth may be false. As the precursor lands, a ligand already lets go of much of its hold on the metal, so its binding includes that, and its first barriers aren't those of the whole molecule. Whether a search finds such a form is partly chance, and can make similar precursors' binding differ by over 2 eV. The precursor's carbon has no sink in the model's main runs, so any that stays shuts the face, and limits the growth by assumption. A lack of deposition by the precursor alone, or a window's upper end, is therefore no sign that it's stable. In the other limit, if its carbon can also become graphite with no barrier, which may be too easy, the precursor alone first goes on depositing at 50 °C in rev-vdW-DF2. Only bare C atoms and chains become graphite, so any other fragments can jam the face, and delay that by over 100 K. Each functional takes free Co(Me-amd)2 at its own lowest spin, with 1 unpaired electron in rev-vdW-DF2, but 3 in r²SCAN+rVV10. On the face they all began from rev-vdW-DF2's spin, so one that favours another may bind it too weakly, by up to several tenths of an eV.", "rev-vdW-DF2": 323.0, "r²SCAN+rVV10": 423.0, "optB88-vdW": 323.0, "RPBE": 323.0}, {"member": "Co(acac)2", "note": "No temperature can be given in rev-vdW-DF2, r²SCAN+rVV10, optB88-vdW and RPBE. With shared crowding, 598 K. Any metal from the precursor by itself grows at this compound face's rates, though it would soon cover the face, so such growth may be false. The precursor's carbon has no sink in the model's main runs, so any that stays shuts the face, and limits the growth by assumption. A lack of deposition by the precursor alone, or a window's upper end, is therefore no sign that it's stable. In the other limit, if its carbon can also become graphite with no barrier, which may be too easy, the precursor alone still stops up to 650 °C in rev-vdW-DF2. Other residues, or fragments that don't reach bare C, can still shut the face, so that is no sign of stability either. Each functional takes free Co(acac)2 at its own lowest spin, with 1 unpaired electron in rev-vdW-DF2, but 3 in r²SCAN+rVV10. On the face they all began from rev-vdW-DF2's spin, so one that favours another may bind it too weakly, by up to several tenths of an eV."}, {"member": "Co(acac)3", "note": "No temperature can be given in RPBE. The precursor's carbon has no sink in the model's main runs, so any that stays shuts the face, and limits the growth by assumption. A lack of deposition by the precursor alone, or a window's upper end, is therefore no sign that it's stable. In the other limit, if its carbon can also become graphite with no barrier, which may be too easy, the precursor alone first goes on depositing at 325 °C in rev-vdW-DF2. Only bare C atoms and chains become graphite, so any other fragments can jam the face, and delay that by over 100 K.", "rev-vdW-DF2": 598.0, "r²SCAN+rVV10": 923.0, "optB88-vdW": 923.0}, {"member": "Co(iPr-amd)2", "note": "No temperature can be given in RPBE. Any metal from the precursor by itself grows at this compound face's rates, though it would soon cover the face, so such growth may be false. As the precursor lands, a ligand already lets go of much of its hold on the metal, so its binding includes that, and its first barriers aren't those of the whole molecule. Whether a search finds such a form is partly chance, and can make similar precursors' binding differ by over 2 eV. The precursor's carbon has no sink in the model's main runs, so any that stays shuts the face, and limits the growth by assumption. A lack of deposition by the precursor alone, or a window's upper end, is therefore no sign that it's stable. In the other limit, if its carbon can also become graphite with no barrier, which may be too easy, the precursor alone first goes on depositing at 100 °C in rev-vdW-DF2. Only bare C atoms and chains become graphite, so any other fragments can jam the face, and delay that by over 100 K. Each functional takes free Co(iPr-amd)2 at its own lowest spin, with 1 unpaired electron in rev-vdW-DF2, but 3 in r²SCAN+rVV10 and 3 in RPBE. On the face they all began from rev-vdW-DF2's spin, so one that favours another may bind it too weakly, by up to several tenths of an eV.", "rev-vdW-DF2": 373.0, "optB88-vdW": 598.0}, {"member": "Co(iPr-dad)2", "note": "No temperature can be given in RPBE. At 525 to 550 °C in optB88-vdW the deposit rises in step with the precursor's dose, though the precursor alone deposits almost nothing. That run has only the shared steps, and may crowd the precursor's own O, N or Si differently, so either result may be false. The precursor's carbon has no sink in the model's main runs, so any that stays shuts the face, and limits the growth by assumption. A lack of deposition by the precursor alone, or a window's upper end, is therefore no sign that it's stable. In the other limit, if its carbon can also become graphite with no barrier, which may be too easy, the precursor alone first goes on depositing at 275 °C in rev-vdW-DF2. Only bare C atoms and chains become graphite, so any other fragments can jam the face, and delay that by over 100 K.", "rev-vdW-DF2": 548.0, "r²SCAN+rVV10": 573.0, "optB88-vdW": 573.0}, {"member": "Co(tmeda)Cl2", "note": "Any metal from the precursor by itself grows at this compound face's rates, though it would soon cover the face, so such growth may be false. As the precursor lands, a ligand already lets go of much of its hold on the metal, so its binding includes that, and its first barriers aren't those of the whole molecule. Whether a search finds such a form is partly chance, and can make similar precursors' binding differ by over 2 eV. The precursor's carbon has no sink in the model's main runs, so any that stays shuts the face, and limits the growth by assumption. A lack of deposition by the precursor alone, or a window's upper end, is therefore no sign that it's stable. In the other limit, if its carbon can also become graphite with no barrier, which may be too easy, the precursor alone first goes on depositing at 525 °C in rev-vdW-DF2. Only bare C atoms and chains become graphite, so any other fragments can jam the face, and delay that by over 100 K.", "rev-vdW-DF2": 798.0, "r²SCAN+rVV10": 773.0, "optB88-vdW": 823.0, "RPBE": 873.0}, {"member": "Co2(CO)8", "note": "Perhaps lower in RPBE. Any metal from the precursor by itself grows at this compound face's rates, though it would soon cover the face, so such growth may be false. The precursor's carbon has no sink in the model's main runs, so any that stays shuts the face, and limits the growth by assumption. A lack of deposition by the precursor alone, or a window's upper end, is therefore no sign that it's stable. In the other limit, if its carbon can also become graphite with no barrier, which may be too easy, the precursor alone first goes on depositing at 125 °C in rev-vdW-DF2. Only bare C atoms and chains become graphite, so any other fragments can jam the face, and delay that by over 100 K.", "rev-vdW-DF2": 398.0, "r²SCAN+rVV10": 398.0, "optB88-vdW": 398.0, "RPBE": 323.0}, {"member": "CoCp(CO)2", "note": "Any metal from the precursor by itself grows at this compound face's rates, though it would soon cover the face, so such growth may be false. The precursor's carbon has no sink in the model's main runs, so any that stays shuts the face, and limits the growth by assumption. A lack of deposition by the precursor alone, or a window's upper end, is therefore no sign that it's stable. In the other limit, if its carbon can also become graphite with no barrier, which may be too easy, the precursor alone first goes on depositing at 425 °C in rev-vdW-DF2. Only bare C atoms and chains become graphite, so any other fragments can jam the face, and delay that by over 100 K.", "rev-vdW-DF2": 698.0, "r²SCAN+rVV10": 723.0, "optB88-vdW": 673.0, "RPBE": 598.0}, {"member": "CoCp2", "note": "With shared crowding, 648 K. Any metal from the precursor by itself grows at this compound face's rates, though it would soon cover the face, so such growth may be false. The precursor's carbon has no sink in the model's main runs, so any that stays shuts the face, and limits the growth by assumption. A lack of deposition by the precursor alone, or a window's upper end, is therefore no sign that it's stable. In the other limit, if its carbon can also become graphite with no barrier, which may be too easy, the precursor alone first goes on depositing at 400 °C in rev-vdW-DF2. Only bare C atoms and chains become graphite, so any other fragments can jam the face, and delay that by over 100 K.", "rev-vdW-DF2": 673.0, "r²SCAN+rVV10": 723.0, "optB88-vdW": 648.0, "RPBE": 923.0}]}, {"quantity": "the width of the film's window of self-limited growth up to 400 °C, in K (25 for each temperature in it)", "methods_and_checks": ["Our own mean-field simulations of thermal ALD on one face of the film, every 25 °C from 50 to 650 °C, with rate constants from plane-wave DFT: rev-vdW-DF2's structures and vibrations, and each functional's single points. Doses are 10 Pa of the precursor for 2 s and 100 Pa of each co-reactant for 10 s. optB88-vdW is close kin to rev-vdW-DF2, and RPBE has no dispersion, which can give a molecule a false barrier to landing. The model has only the film's own surface and buries free carbon only where a quantity says so, so it can miss the decomposition that ends a real window. It assumes that by-products never return, so that an uphill cycle can run, that a dose of Si or B limits itself, and that just one layer of a compound film can react in a cycle, and mixes freely. It also assumes that H and a co-reactant's own species don't crowd the precursor's, though in DFT's layers they do. Many windows rest on that, so a note gives rev-vdW-DF2's value with shared crowding where it differs. Each cycle has its own list of steps, whose choice can change a carbon-bearing precursor's growth hundreds of times, and decide whether there is any. A full layer can jam, since a step's products need their whole size in it, which can give a false lack of growth. Growth can be very sensitive to those sizes: making one residue 7% smaller cut one cycle's a hundredfold, and giving fragments that differ only in H their own sizes, in place of one, moved some onsets by over 200 K, in several functionals alike. Growth counts as the film's where it's near its composition, the precursor doesn't go on depositing with its residues, and no one foreign solid stays favoured, with over one atom a nm² of its foreign elements on the face, through all the doses (in unlimited growth, the precursor's) of the last cycle, or of most of the last ones where they swing. One usually is after some dose, so a real film may be impure. Growth doesn't count as self-limited where a longer dose of the precursor, or of a co-reactant with Al or Zn, was found to raise the deposit steeply, to several layers. All four functionals put every checked deposition from a halide, a carbonyl or RuO4 too far uphill, by about half of its enthalpy's mean size, so a lack of growth, or etching, may be false even where they agree. This model missed our pass mark against published processes (70% of each outcome right, and temperatures within 50 K, better than guessing their median and 75% in order). So did an earlier version, whose cases guided its changes. It ran at its own doses, on flat faces, and is fitted to no case, but wasn't built blind to any. Growth counted, self-limited or not, at any temperature that the paper tried, unless one foreign solid stayed favoured. The figures are rev-vdW-DF2's. Its new cases are too few for a pass. Of 6 processes that grew the metal, it grew it in 3, but all of those are just old cases with one more dose. In 6 that grew an oxide or a nitride, it grew no metal, but nothing else either. For 7 precursors, its temperatures of decomposition were a mean 219 K from the published ones (42% of the absolute temperature; +162 K with its sign), or 120 K (23%; +40 K) if their carbon can become graphite, against 85 K for guessing their median. Many of the published ones are only upper bounds, and one is disputed. On the old cases, which are no test of the changes, it grew the metal in 19 of the 24 that did (RPBE in 4, and rev-vdW-DF2 in 2 if every adsorbate crowds every other), and wrongly in 3 of the 11 that didn't. It was off by 78 K (16%; +58 K) in 18 lowest reported temperatures of growth, against 47 K for guessing, and by 267 K (50%; +255 K) in 8 of decomposition, or 126 K (24%; +37 K) with graphite, against 86 K. Temperatures outside 50 to 650 °C count as those ends, and without graphite 9 of the 15 precursors didn't decompose below 650 °C. Most of the processes that grew the metal burn the ligands of Ru, Rh or Ir, and none confirms the model's growth from a chloride, or of a silicide or an aluminide. The model also missed our pass mark on published processes for Co, Cu, Ni, Pt, W and four nitrides, with no silicide or aluminide among them. They were listed beforehand, but the model was then changed after runs on closely related cycles, and a few weren't calculated. In rev-vdW-DF2 it grew the metal in 13 of 15 that did (7 if every adsorbate crowds every other, and 4 in RPBE), though two of those were only a Cu precursor's own decomposition. The count stayed at 13 until more of nitrogen's steps were added, which made it 14, but that came after these results had been seen, so the gain is no test. It grew the metal in just 2 of 12 more that had been set aside as poorer tests. It grew a conducting nitride in 2 of 10 that did, and only from 450 °C. Of 28 that gave an oxide, another nitride or nothing, it wrongly grew the conductor in 11 (4 with that crowding), and nothing in 14. With O₂ or O₃ as the only co-reactant, all 12 processes of Co, Cu, Ni and W really gave oxides, but it gave the metal in 7. It was off by a mean 122 K (23% of the absolute temperature; +89 K with its sign) in 11 lowest reported temperatures of growth, most of all on the nitrides, against 79 K for guessing their median. In 11 temperatures of decomposition, many only bounds and none on Cu or Ni, it was off by 264 K (51%; +264 K), or 135 K (26%; +84 K) with graphite, against 66 K. Those figures count as 650 °C the 2 that didn't grow below that, and the 7 that didn't decompose (1 with graphite)."], "members": [{"member": "Co(CH2CHCH2)(CO)3", "note": "Any metal from the precursor by itself grows at this compound face's rates, though it would soon cover the face, so such growth may be false. The precursor's carbon has no sink in the model's main runs, so any that stays shuts the face, and limits the growth by assumption. A lack of deposition by the precursor alone, or a window's upper end, is therefore no sign that it's stable. In the other limit, if its carbon can also become graphite with no barrier, which may be too easy, the precursor alone first goes on depositing at 200 °C in rev-vdW-DF2. Only bare C atoms and chains become graphite, so any other fragments can jam the face, and delay that by over 100 K. Growth counts as self-limited at 375 to 525 °C in RPBE, though it's unlimited at a lower temperature. Only thresholds tell the two apart, so it may still rise in step with the dose. ", "rev-vdW-DF2": 0.0, "r²SCAN+rVV10": 0.0, "optB88-vdW": 0.0, "RPBE": 0.0}, {"member": "Co(CO)3(NO)", "note": "Any metal from the precursor by itself grows at this compound face's rates, though it would soon cover the face, so such growth may be false. The precursor's carbon has no sink in the model's main runs, so any that stays shuts the face, and limits the growth by assumption. A lack of deposition by the precursor alone, or a window's upper end, is therefore no sign that it's stable. In the other limit, if its carbon can also become graphite with no barrier, which may be too easy, the precursor alone first goes on depositing at 200 °C in rev-vdW-DF2. Only bare C atoms and chains become graphite, so any other fragments can jam the face, and delay that by over 100 K. Growth counts as self-limited at 250 to 425 °C in RPBE, though it's unlimited at a lower temperature. Only thresholds tell the two apart, so it may still rise in step with the dose. In rev-vdW-DF2 at 400 °C a dose converts or removes nearly all of the main solid in the one layer within reach, so with a deeper reach it might go on. Near or below the simulated amounts of O*, DFT's layers rebuild the face or react, so their saturation is unsure, and a real face may go on reacting.", "rev-vdW-DF2": 0.0, "r²SCAN+rVV10": 0.0, "optB88-vdW": 0.0, "RPBE": 0.0}, {"member": "Co(Me-amd)2", "note": "Any metal from the precursor by itself grows at this compound face's rates, though it would soon cover the face, so such growth may be false. As the precursor lands, a ligand already lets go of much of its hold on the metal, so its binding includes that, and its first barriers aren't those of the whole molecule. Whether a search finds such a form is partly chance, and can make similar precursors' binding differ by over 2 eV. The precursor's carbon has no sink in the model's main runs, so any that stays shuts the face, and limits the growth by assumption. A lack of deposition by the precursor alone, or a window's upper end, is therefore no sign that it's stable. In the other limit, if its carbon can also become graphite with no barrier, which may be too easy, the precursor alone first goes on depositing at 50 °C in rev-vdW-DF2. Only bare C atoms and chains become graphite, so any other fragments can jam the face, and delay that by over 100 K. Each functional takes free Co(Me-amd)2 at its own lowest spin, with 1 unpaired electron in rev-vdW-DF2, but 3 in r²SCAN+rVV10. On the face they all began from rev-vdW-DF2's spin, so one that favours another may bind it too weakly, by up to several tenths of an eV. In rev-vdW-DF2 at 150 to 200 °C a dose converts or removes nearly all of the main solid in the one layer within reach, so with a deeper reach it might go on.", "rev-vdW-DF2": 0.0, "r²SCAN+rVV10": 0.0, "optB88-vdW": 0.0, "RPBE": 0.0}, {"member": "Co(acac)2", "note": "Any metal from the precursor by itself grows at this compound face's rates, though it would soon cover the face, so such growth may be false. The precursor's carbon has no sink in the model's main runs, so any that stays shuts the face, and limits the growth by assumption. A lack of deposition by the precursor alone, or a window's upper end, is therefore no sign that it's stable. In the other limit, if its carbon can also become graphite with no barrier, which may be too easy, the precursor alone still stops up to 650 °C in rev-vdW-DF2. Other residues, or fragments that don't reach bare C, can still shut the face, so that is no sign of stability either. Each functional takes free Co(acac)2 at its own lowest spin, with 1 unpaired electron in rev-vdW-DF2, but 3 in r²SCAN+rVV10. On the face they all began from rev-vdW-DF2's spin, so one that favours another may bind it too weakly, by up to several tenths of an eV.", "rev-vdW-DF2": 0.0, "r²SCAN+rVV10": 0.0, "optB88-vdW": 0.0, "RPBE": 0.0}, {"member": "Co(acac)3", "note": "The precursor's carbon has no sink in the model's main runs, so any that stays shuts the face, and limits the growth by assumption. A lack of deposition by the precursor alone, or a window's upper end, is therefore no sign that it's stable. In the other limit, if its carbon can also become graphite with no barrier, which may be too easy, the precursor alone first goes on depositing at 325 °C in rev-vdW-DF2. Only bare C atoms and chains become graphite, so any other fragments can jam the face, and delay that by over 100 K.", "rev-vdW-DF2": 0.0, "r²SCAN+rVV10": 0.0, "optB88-vdW": 0.0, "RPBE": 0.0}, {"member": "Co(iPr-amd)2", "note": "Any metal from the precursor by itself grows at this compound face's rates, though it would soon cover the face, so such growth may be false. As the precursor lands, a ligand already lets go of much of its hold on the metal, so its binding includes that, and its first barriers aren't those of the whole molecule. Whether a search finds such a form is partly chance, and can make similar precursors' binding differ by over 2 eV. The precursor's carbon has no sink in the model's main runs, so any that stays shuts the face, and limits the growth by assumption. A lack of deposition by the precursor alone, or a window's upper end, is therefore no sign that it's stable. In the other limit, if its carbon can also become graphite with no barrier, which may be too easy, the precursor alone first goes on depositing at 100 °C in rev-vdW-DF2. Only bare C atoms and chains become graphite, so any other fragments can jam the face, and delay that by over 100 K. Each functional takes free Co(iPr-amd)2 at its own lowest spin, with 1 unpaired electron in rev-vdW-DF2, but 3 in r²SCAN+rVV10 and 3 in RPBE. On the face they all began from rev-vdW-DF2's spin, so one that favours another may bind it too weakly, by up to several tenths of an eV.", "rev-vdW-DF2": 0.0, "r²SCAN+rVV10": 0.0, "optB88-vdW": 0.0, "RPBE": 0.0}, {"member": "Co(iPr-dad)2", "note": "At 525 to 550 °C in optB88-vdW the deposit rises in step with the precursor's dose, though the precursor alone deposits almost nothing. That run has only the shared steps, and may crowd the precursor's own O, N or Si differently, so either result may be false. The precursor's carbon has no sink in the model's main runs, so any that stays shuts the face, and limits the growth by assumption. A lack of deposition by the precursor alone, or a window's upper end, is therefore no sign that it's stable. In the other limit, if its carbon can also become graphite with no barrier, which may be too easy, the precursor alone first goes on depositing at 275 °C in rev-vdW-DF2. Only bare C atoms and chains become graphite, so any other fragments can jam the face, and delay that by over 100 K. Growth counts as self-limited at 575 to 600 °C in optB88-vdW, but may not be saturated, since at up to 100 K less the deposit rises steeply with a longer dose.", "rev-vdW-DF2": 0.0, "r²SCAN+rVV10": 0.0, "optB88-vdW": 0.0, "RPBE": 0.0}, {"member": "Co(tmeda)Cl2", "note": "Any metal from the precursor by itself grows at this compound face's rates, though it would soon cover the face, so such growth may be false. As the precursor lands, a ligand already lets go of much of its hold on the metal, so its binding includes that, and its first barriers aren't those of the whole molecule. Whether a search finds such a form is partly chance, and can make similar precursors' binding differ by over 2 eV. The precursor's carbon has no sink in the model's main runs, so any that stays shuts the face, and limits the growth by assumption. A lack of deposition by the precursor alone, or a window's upper end, is therefore no sign that it's stable. In the other limit, if its carbon can also become graphite with no barrier, which may be too easy, the precursor alone first goes on depositing at 525 °C in rev-vdW-DF2. Only bare C atoms and chains become graphite, so any other fragments can jam the face, and delay that by over 100 K. Whether the film grows up to 400 °C in rev-vdW-DF2 is reversed if a metal atom can join or leave the film with one halogen, as at a kink. In rev-vdW-DF2 at 250 to 400 °C a dose converts or removes nearly all of the main solid in the one layer within reach, so with a deeper reach it might go on.", "rev-vdW-DF2": 0.0, "r²SCAN+rVV10": 0.0, "optB88-vdW": 0.0, "RPBE": 0.0}, {"member": "Co2(CO)8", "note": "With shared crowding, 25 K. Any metal from the precursor by itself grows at this compound face's rates, though it would soon cover the face, so such growth may be false. The precursor's carbon has no sink in the model's main runs, so any that stays shuts the face, and limits the growth by assumption. A lack of deposition by the precursor alone, or a window's upper end, is therefore no sign that it's stable. In the other limit, if its carbon can also become graphite with no barrier, which may be too easy, the precursor alone first goes on depositing at 125 °C in rev-vdW-DF2. Only bare C atoms and chains become graphite, so any other fragments can jam the face, and delay that by over 100 K.", "rev-vdW-DF2": 0.0, "r²SCAN+rVV10": 0.0, "optB88-vdW": 0.0, "RPBE": 0.0}, {"member": "CoCl2", "note": "For this halide the functionals may err downhill. rev-vdW-DF2's enthalpy of 1/2 [CoCl2]2(g) → Co(s) + Cl2(g) at 25 °C is 0.99 eV, 40% under ωB97M-V's 1.66 (which uses the metal's measured sublimation), and optB88-vdW's is near it. So their growth, above all by the precursor alone, may be false or begin too cold. Any metal from the precursor by itself grows at this compound face's rates, though it would soon cover the face, so such growth may be false. In rev-vdW-DF2 CoCl2's dose is over 10,000 times its vapour pressure at 50 to 225 °C, so it would probably just condense there. The model doesn't let it, so any growth there may be false. Whether the film grows up to 400 °C in rev-vdW-DF2 is reversed if a metal atom can join or leave the film with one halogen, as at a kink. In rev-vdW-DF2 at 225 to 400 °C a dose converts or removes nearly all of the main solid in the one layer within reach, so with a deeper reach it might go on.", "rev-vdW-DF2": 0.0, "r²SCAN+rVV10": 0.0, "optB88-vdW": 0.0, "RPBE": 0.0}, {"member": "CoCp(CO)2", "note": "Any metal from the precursor by itself grows at this compound face's rates, though it would soon cover the face, so such growth may be false. The precursor's carbon has no sink in the model's main runs, so any that stays shuts the face, and limits the growth by assumption. A lack of deposition by the precursor alone, or a window's upper end, is therefore no sign that it's stable. In the other limit, if its carbon can also become graphite with no barrier, which may be too easy, the precursor alone first goes on depositing at 425 °C in rev-vdW-DF2. Only bare C atoms and chains become graphite, so any other fragments can jam the face, and delay that by over 100 K.", "rev-vdW-DF2": 0.0, "r²SCAN+rVV10": 0.0, "optB88-vdW": 0.0, "RPBE": 0.0}, {"member": "CoCp2", "note": "Any metal from the precursor by itself grows at this compound face's rates, though it would soon cover the face, so such growth may be false. The precursor's carbon has no sink in the model's main runs, so any that stays shuts the face, and limits the growth by assumption. A lack of deposition by the precursor alone, or a window's upper end, is therefore no sign that it's stable. In the other limit, if its carbon can also become graphite with no barrier, which may be too easy, the precursor alone first goes on depositing at 400 °C in rev-vdW-DF2. Only bare C atoms and chains become graphite, so any other fragments can jam the face, and delay that by over 100 K.", "rev-vdW-DF2": 0.0, "r²SCAN+rVV10": 0.0, "optB88-vdW": 0.0, "RPBE": 0.0}, {"member": "CoH(PF3)4", "note": "Any metal from the precursor by itself grows at this compound face's rates, though it would soon cover the face, so such growth may be false.", "rev-vdW-DF2": 0.0, "r²SCAN+rVV10": 0.0, "optB88-vdW": 0.0, "RPBE": 0.0}], "agreement": {"margin": 25.0, "all methods but RPBE": {"on_each_member's_sign": {"agree": 0, "disagree": 0, "too_close_to_tell": 13}, "on_each_pair's_order": {"agree": 0, "disagree": 0, "too_close_to_tell": 78}}, "all methods": {"on_each_member's_sign": {"agree": 0, "disagree": 0, "too_close_to_tell": 13}, "on_each_pair's_order": {"agree": 0, "disagree": 0, "too_close_to_tell": 78}}, "r²SCAN+rVV10 against rev-vdW-DF2": {"on_each_member's_sign": {"agree": 0, "disagree": 0, "too_close_to_tell": 13}, "on_each_pair's_order": {"agree": 0, "disagree": 0, "too_close_to_tell": 78}, "mean_difference": 0.0, "mean_absolute_difference_as_percent_of_the_mean_size": null, "mean_absolute_difference_in_changes_between_members_as_percent_of_their_mean_size": null}, "optB88-vdW against rev-vdW-DF2": {"on_each_member's_sign": {"agree": 0, "disagree": 0, "too_close_to_tell": 13}, "on_each_pair's_order": {"agree": 0, "disagree": 0, "too_close_to_tell": 78}, "mean_difference": 0.0, "mean_absolute_difference_as_percent_of_the_mean_size": null, "mean_absolute_difference_in_changes_between_members_as_percent_of_their_mean_size": null}, "RPBE against rev-vdW-DF2": {"on_each_member's_sign": {"agree": 0, "disagree": 0, "too_close_to_tell": 13}, "on_each_pair's_order": {"agree": 0, "disagree": 0, "too_close_to_tell": 78}, "mean_difference": 0.0, "mean_absolute_difference_as_percent_of_the_mean_size": null, "mean_absolute_difference_in_changes_between_members_as_percent_of_their_mean_size": null}}}]}